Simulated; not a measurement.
{"series": "Adsorption of the hydrides of C, N, O and F on Si₀.₅Ge₀.₅(100)-(2×1), with one Cl on each dimer atom, beyond DFT", "what_changes": "the element", "about": "These values are gathered from the members' own records, and the series may have further members that aren't given here. A pair of members is compared in the methods that have both. The methods disagree on it if two put it in opposite orders, each by more than any stated margin, and it's otherwise too close to tell if one is within that margin. Signs are counted likewise. A percentage is null where the mean size is within the margin. Agreement between methods doesn't show that they're right.", "quantities": [{"quantity": "adsorption energy, in eV", "methods_and_checks": ["Plane-wave PAW DFT, with one adsorbate in a periodic slab's cell. A learned potential proposed the poses, r²SCAN+rVV10 relaxed the best, and the other functionals took its lowest structure, which they relaxed again on metals and left as it was elsewhere, so another form may be lower in them. Each value is for the lowest structure found in which the adsorbate stays whole, counted from the clean slab and the free adsorbate, and is negative for binding. A member that reacted in every start, or in effect in its lowest structure, is missing. Reactions weren't searched for and no barrier was calculated, so a member with no remark on a lower product may be only metastable too. Members can also differ in their cell, as each one's coverage shows, and unlike surfaces in their slab's thickness and in how fully they're ended. The methods beyond DFT are single points on r²SCAN+rVV10's structures. The RPA takes the whole slab and PBEsol's orbitals, and rSE adds renormalised single excitations. A CCSD(T)-corrected value is RPA+rSE's on the slab, or failing that r²SCAN+rVV10's, plus CCSD(T)'s difference from it on a capped cluster."], "members": [{"member": "NH3", "note": "0.8 per nm²; N bonded to the surface's Si at 2.08 Å, hydrogen-bonded, reaching below the outermost atoms; in r²SCAN+rVV10 its class is unchecked against measurements; in RPA+rSE its class is unchecked against measurements", "RPA+rSE": -0.5, "RPA": -0.35, "r²SCAN+rVV10": -0.53, "rev-vdW-DF2": -0.48, "RPBE-D3": -0.37, "HSE06-D3": -0.51, "ωB97M-V": -0.52}, {"member": "H2O", "note": "0.8 per nm²; hydrogen-bonded, reaching below the outermost atoms; in r²SCAN+rVV10 its class is unchecked against measurements; in RPA+rSE its class is unchecked against measurements", "RPA+rSE": -0.56, "RPA": -0.35, "r²SCAN+rVV10": -0.53, "rev-vdW-DF2": -0.45, "RPBE-D3": -0.34, "HSE06-D3": -0.45, "ωB97M-V": -0.57}, {"member": "HF", "note": "0.8 per nm²; hydrogen-bonded, reaching below the outermost atoms; in r²SCAN+rVV10 its class is unchecked against measurements; in RPA+rSE its class is unchecked against measurements; a value beyond DFT has a doubt", "RPA+rSE": -0.39, "RPA": -0.21, "r²SCAN+rVV10": -0.41, "rev-vdW-DF2": -0.32, "RPBE-D3": -0.19, "HSE06-D3": -0.28, "ωB97M-V": -0.4}], "agreement": {"margin": 0.05, "all methods": {"on_each_member's_sign": {"agree": 3, "disagree": 0}, "on_each_pair's_order": {"agree": 2, "disagree": 1}}, "RPA against RPA+rSE": {"on_each_member's_sign": {"agree": 3, "disagree": 0}, "on_each_pair's_order": {"agree": 2, "disagree": 0, "too_close_to_tell": 1}, "mean_difference": 0.18, "mean_absolute_difference_as_percent_of_the_mean_size": 37.2, "mean_absolute_difference_in_changes_between_members_as_percent_of_their_mean_size": 35.3}, "r²SCAN+rVV10 against RPA+rSE": {"on_each_member's_sign": {"agree": 3, "disagree": 0}, "on_each_pair's_order": {"agree": 2, "disagree": 0, "too_close_to_tell": 1}, "mean_difference": -0.00667, "mean_absolute_difference_as_percent_of_the_mean_size": 5.5, "mean_absolute_difference_in_changes_between_members_as_percent_of_their_mean_size": 35.3}, "rev-vdW-DF2 against RPA+rSE": {"on_each_member's_sign": {"agree": 3, "disagree": 0}, "on_each_pair's_order": {"agree": 2, "disagree": 0, "too_close_to_tell": 1}, "mean_difference": 0.0667, "mean_absolute_difference_as_percent_of_the_mean_size": 13.8, "mean_absolute_difference_in_changes_between_members_as_percent_of_their_mean_size": 52.9}, "RPBE-D3 against RPA+rSE": {"on_each_member's_sign": {"agree": 3, "disagree": 0}, "on_each_pair's_order": {"agree": 2, "disagree": 0, "too_close_to_tell": 1}, "mean_difference": 0.183, "mean_absolute_difference_as_percent_of_the_mean_size": 37.9, "mean_absolute_difference_in_changes_between_members_as_percent_of_their_mean_size": 52.9}, "HSE06-D3 against RPA+rSE": {"on_each_member's_sign": {"agree": 3, "disagree": 0}, "on_each_pair's_order": {"agree": 2, "disagree": 1}, "mean_difference": 0.07, "mean_absolute_difference_as_percent_of_the_mean_size": 15.9, "mean_absolute_difference_in_changes_between_members_as_percent_of_their_mean_size": 70.6}, "ωB97M-V against RPA+rSE": {"on_each_member's_sign": {"agree": 3, "disagree": 0}, "on_each_pair's_order": {"agree": 2, "disagree": 0, "too_close_to_tell": 1}, "mean_difference": -0.0133, "mean_absolute_difference_as_percent_of_the_mean_size": 2.8, "mean_absolute_difference_in_changes_between_members_as_percent_of_their_mean_size": 5.9}}}]}